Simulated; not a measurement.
{"formula": "K2IrTe3O12", "space_group": "C2/m", "property": "lattice thermal conductivity", "of": {"temperature_K": 300}, "method": {"name": "harmonic phonons by finite displacements in r²SCAN", "program": "Our DFT code for the forces and phonopy 4.13 for the interpolation, with our own scripts for the force constants and sums", "known_error": "In our tests of r²SCAN, 11 of 136 crystals with a measured structure had an imaginary mode, and in 7 crystals whose lowest mode was at 20i to 73i cm⁻¹, VASP's lay within 9 cm⁻¹ of it."}, "notes": ["Wavevectors q are in the reciprocal axes of the conventional cell.", "The values leave out spin–orbit coupling.", "The remaining notes are on the crystal's structure and ground state.", "The magnetic orders were compared without spin–orbit coupling, which is strong on Ir, and can change which is lowest.", "r²SCAN can choose the wrong magnetic order, or give one to a crystal that really has none."], "caution": "Some of these results are doubtful; see the notes after them.", "values": {"conductivity_W_per_m_K": null}, "structure": {"cell": {"a": 12.1, "b": 7.203, "c": 7.063, "beta": 123.39}, "sites": [["K", "4i", 0.364, 0, 0.6117], ["Ir", "2a", 0, 0, 0], ["Te", "2c", 0, 0, 0.5], ["Te", "4e", 0.25, 0.25, 0], ["O", "4i", 0.0813, 0, 0.3381], ["O", "4i", 0.3229, 0, 0.0631], ["O", "8j", 0.1213, 0.1992, 0.6825], ["O", "8j", 0.1328, 0.1969, 0.0937]], "relaxed_in": "r²SCAN", "starting_structure": "a guess, made by putting other elements into another crystal's structure, and relaxing or resizing it with learned potentials"}, "ground_state": {"method": "r²SCAN", "program": "our DFT code", "energy_above_hull_meV_per_atom": 0, "magnetic_order": "antiferromagnetic"}, "notes_on_the_results": {"notes": ["No conductivity was calculated, since the Boltzmann equation needs every phonon to be real.", "There are imaginary modes at 1 of the 6 wavevectors that were calculated. The lowest calculated mode is 36i cm⁻¹ at q = (1/2, 1/2, 1/2). It has 66% of its kinetic energy on O, 17% on Ir and 16% on Te. O moves furthest. So the crystal would distort at 0 K, unless zero-point motion prevents it. Heat can make such a structure stable, which harmonic phonons can't show.", "The remaining notes are on the crystal's structure and ground state.", "The crystal's relaxation began in space group R-3m with 18 atoms in the primitive cell, and didn't keep that symmetry.", "The ground state's band edges weren't searched for again with spin–orbit coupling, so its gap with that may be too wide.", "Without a U, the gap in r²SCAN of a compound with moments on an open d shell can be several times too narrow."]}, "run_times": {"this_property": ["Our DFT code, r²SCAN single point, 147 runs (spin-polarised): from 56 s to 4.7 min (both of those: 36 atoms, 108 k-points) on 16 vCPUs, summing to 6.3 h.", "Our DFT code, PBEsol+U single point, 4 runs (36 atoms, spin-polarised): from 13 s (24 k-points) to 63 s (96 k-points) on 16 vCPUs (Intel Xeon), summing to 2.6 min.", "Our DFT code, PBEsol+U search for the lowest filling of the orbitals (36 atoms, 4 k-points, spin-polarised, light settings): 92 s on 4 vCPUs (Intel Xeon).", "Our DFT code, PBEsol+U relaxation (36 atoms, 36 k-points, spin-polarised, 7 steps): 44 s on 16 vCPUs (Intel Xeon).", "Our DFT code, PBEsol+U single point with band energies, 2 runs (36 atoms, 90 k-points, spin-polarised): 49 s (bands at 25 k-points) and 1.7 min (bands at 97 k-points) on 16 vCPUs (Intel Xeon).", "Our DFT code, PBEsol+U DFPT permittivity and Born charges with their ground state (36 atoms, 90 k-points, further k-points of its own for the field's response, spin-polarised): 6.1 min on 16 vCPUs (Intel Xeon).", "phonopy, phonon spectrum and thermal properties from given force constants (18 atoms): 19 s on 4 vCPUs (Intel Xeon).", "phonopy, phonon density of states from given force constants (18 atoms): 6 s on 4 vCPUs (Intel Xeon).", "Together these used 103 vCPU-hours."]}}